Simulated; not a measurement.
{"subject": "Diffusion of C along the Σ7 (321)[-111] symmetric tilt boundary of Cu (fcc)", "series": ["Solutes and the host's own atoms diffusing along the Σ7 (321)[-111] symmetric tilt boundary of Cu (fcc), in which the moving element changes", "Diffusion of C along grain boundaries of Cu (fcc), in which the boundary changes", "Diffusion of C along the Σ7 (321)[-111] symmetric tilt boundary of metals, in which the host changes"], "method": "Plane-wave PAW r²SCAN, at a cutoff of 450 eV, with no spin–orbit coupling, zero-point energy, tunnelling or entropy. The periodic cell has 200 sites and one defect, 9.1 Å from its images. Its size is fixed, as are the atoms at its second boundary, 12.2 Å away. The perfect crystal's cell has 108 sites, and meshes that are about as dense. A learned potential proposed the defect's forms and the hops between them, some of several atoms at once, within about 4.5 Å of the boundary. An optimiser of ours then relaxed on r²SCAN's forces the forms that might be lowest, and the forms and saddles of the lowest routes, aiming at 0.03 eV/Å, on 4 k-points and with a Gaussian smearing of 0.25 eV. Those runs had no spin. Hops in which atoms pass from site to site in a ring round the cell were left out. Each relaxed hop was traced from end to end, in steps that move no atom by more than about 1 Å, so a short one may have no points but its ends and its top. No frequencies were calculated. Each energy is a single point on 26 k-points, with a search for lower electronic states, extrapolated from a smearing of 0.15 eV. There the program solves a few k-points and interpolates to the rest, and the search's trials take a coarser mesh. The other methods are such single points on r²SCAN's deciding structures, on 26 k-points, scaled to their own volume of Cu: PBEsol (390 eV, lengths × 0.9964) and RPBE (390 eV, lengths × 1.0269). Lengths, charges and moments are r²SCAN's. A route is a chain of hops that carries C on without end, at least partly along the named direction, and its migration barrier is its highest point over that defect's lowest form. Each activation energy counts from the lowest state in its own cell, so where the boundary binds the mover it can have a higher one than the crystal and still carry more. An activation energy adds the cost of forming that defect from the lowest state of C in the same cell, with the host's atoms taken from or given to the perfect crystal. C was made to travel only as an interstitial.", "known_errors": "In random cases without a gap, a second search, twice as hard and on another potential, changed the easiest direction's value by 0.03 eV on average (2% of the mean value), and by over 0.1 eV in 4 of 32, and the other direction's by 0.02 eV on average (1% of the mean value), and by over 0.1 eV in 3 of 32. In tests, mostly of metals' grain boundaries, a new search in a cell of about twice the area changed the easiest direction's value by 0.15 eV on average (8% of the mean value), and by over 0.1 eV in 7 of 12, and the other direction's by 0.13 eV on average (6% of the mean value), and by over 0.1 eV in 3 of 11. One ordered boundary or interface at 0 K isn't a real one, which is more disordered and has many routes.", "lab_check": "This sort missed its lab check, of activation energies in metals. Differences between guests in one metal were off by 0.41 eV, or 148% of their measured size. Differences between metals' self-diffusion were off by 0.50 eV, or 54% of their measured size. Most guests' measurements are of the triple product, which includes segregation, and were compared with the route's top over the guest in the perfect crystal. The median of three of our higher-energy boundaries stood for a polycrystal. Each was taken in its easiest direction, though a real polycrystal needs the harder ones too.", "clean_boundary": {"method": "r²SCAN", "crystal": "fcc", "sigma": 7, "disorientation_deg": 38.21, "energy_J_m2": 0.951, "excess_volume_A": 0.25, "work_of_separation_J_m2": 2.79, "roomiest_hole_radius_A": 1.97, "roomiest_hole_radius_in_the_bulk_A": 1.79, "repeat_in_coincidence_cells": 1, "found_by": "A search of 1,609 trials on interatomic potentials, ranked by the learned PET-MAD, varied the grains' slide, the boundary's number of atoms and its repeat, at the crystal's composition. r²SCAN relaxed the lowest candidates, and this is the lowest of those that ended soundly, or the simplest that ties with it."}, "in_the_perfect_crystal": [{"defect": "C on a site", "searched": {"PET-MAD": {"starts": 5, "forms": 1}, "r²SCAN": {"forms": 1}}, "forms": [{"form": "A", "C": {"neighbours_A": {"Cu": [1.89, 1.89, 1.89, 1.89, 2.04]}, "next_atom_beyond_those_A": 2.96, "Voronoi_volume_A3": 9.7, "from_the_nearest_Cu_site_A": 1.55, "Bader_charge_e": -0.89}, "over_the_lowest_form_eV": {"r²SCAN": 0.0}}], "lowest_form_over_the_lowest_state_of_C_here_eV": {"r²SCAN": 1.0, "PBEsol": 1.09, "RPBE": 0.93}}, {"defect": "C as an interstitial", "searched": {"PET-MAD": {"starts": 19, "forms": 1, "paths": 3}, "r²SCAN": {"forms": 1, "paths": 1}}, "forms": [{"form": "A", "C": {"neighbours_A": {"Cu": [1.9, 1.91, 1.91, 1.91, 1.91, 1.91]}, "next_atom_beyond_those_A": 3.13, "Voronoi_volume_A3": 6.9, "Bader_charge_e": -1.01}, "over_the_lowest_form_eV": {"r²SCAN": 0.0}}], "lowest_form_over_the_lowest_state_of_C_here_eV": {"r²SCAN": 0.0, "PBEsol": 0.0, "RPBE": 0.0}, "main_hops": [{"hop": 1, "between_forms": ["A", "A"], "atoms_that_move_A": [["C", 2.53]], "C_at_the_top": {"neighbours_A": {"Cu": [1.78, 1.78, 2.07, 2.07, 2.08, 2.08]}, "next_atom_beyond_those_A": 2.88, "Voronoi_volume_A3": 7.6, "Bader_charge_e": -0.94}, "top_over_its_two_ends_eV": {"r²SCAN": [1.16, 1.16]}, "top_over_the_lowest_form_eV": {"r²SCAN": 1.16}}], "lowest_route_in_any_direction": {"hops_in_a_repeat": 1, "repeat_A": 2.53, "highest_hop": 1, "migration_barrier_eV": {"r²SCAN": 1.16, "PBEsol": 1.2, "RPBE": 1.06}}}], "at_the_boundary": [{"defect": "C on a site", "searched": {"PET-MAD": {"starts": 35, "forms": 15}, "r²SCAN": {"forms": 3}}, "forms": [{"form": "A", "C": {"height_A": 0.51, "neighbours_A": {"Cu": [2.0, 2.02, 2.03, 2.07, 2.08, 2.11]}, "next_atom_beyond_those_A": 2.77, "Voronoi_volume_A3": 9.1, "from_the_nearest_Cu_site_A": 0.65, "Bader_charge_e": -0.94}, "over_the_lowest_form_eV": {"r²SCAN": 0.0}}, {"form": "B", "C": {"height_A": 0.7, "neighbours_A": {"Cu": [1.97, 1.98, 2.0, 2.03, 2.15, 2.15, 2.29]}, "next_atom_beyond_those_A": 2.58, "Voronoi_volume_A3": 8.0, "from_the_nearest_Cu_site_A": 1.85, "Bader_charge_e": -1.0}, "over_the_lowest_form_eV": {"r²SCAN": 0.06}}]}, {"defect": "C as an interstitial", "searched": {"PET-MAD": {"starts": 131, "forms": 29, "paths": 443}, "r²SCAN": {"forms": 4, "paths": 4, "further_tops_looked_at": 17}}, "forms": [{"form": "A", "C": {"height_A": 0.72, "neighbours_A": {"Cu": [1.98, 1.99, 1.99, 2.04, 2.11, 2.13, 2.19]}, "next_atom_beyond_those_A": 2.67, "Voronoi_volume_A3": 7.9, "Bader_charge_e": -1.0}, "over_the_lowest_form_eV": {"r²SCAN": 0.0}}, {"form": "B", "C": {"height_A": 0.36, "neighbours_A": {"Cu": [2.0, 2.01, 2.03, 2.04, 2.04, 2.05]}, "next_atom_beyond_those_A": 2.3, "Voronoi_volume_A3": 7.8, "Bader_charge_e": -1.0}, "over_the_lowest_form_eV": {"r²SCAN": 0.0}}, {"form": "C", "C": {"height_A": 0.5, "neighbours_A": {"Cu": [1.9, 1.9, 1.91, 1.91, 1.97, 1.98]}, "next_atom_beyond_those_A": 3.11, "Voronoi_volume_A3": 7.5, "Bader_charge_e": -0.99}, "over_the_lowest_form_eV": {"r²SCAN": 0.24}}, {"form": "D", "C": {"height_A": 1.11, "neighbours_A": {"Cu": [1.87, 1.9, 1.94, 2.07, 2.11, 2.14, 2.33]}, "next_atom_beyond_those_A": 3.1, "Voronoi_volume_A3": 7.9, "Bader_charge_e": -0.97}, "over_the_lowest_form_eV": {"r²SCAN": 0.66}}], "lowest_form_over_the_lowest_state_of_C_here_eV": {"r²SCAN": 0.0, "PBEsol": 0.0, "RPBE": 0.0}, "main_hops": [{"hop": 1, "between_forms": ["B", "C"], "atoms_that_move_A": [["C", 2.2]], "C_at_the_top": {"height_A": 0.38, "neighbours_A": {"Cu": [1.88, 1.9, 1.93, 1.99, 2.19]}, "next_atom_beyond_those_A": 2.48, "Voronoi_volume_A3": 8.6, "Bader_charge_e": -0.91}, "top_over_its_two_ends_eV": {"r²SCAN": [0.67, 0.43]}, "top_over_the_lowest_form_eV": {"r²SCAN": 0.67}}, {"hop": 2, "between_forms": ["A", "C"], "atoms_that_move_A": [["C", 2.49]], "C_at_the_top": {"height_A": 0.13, "neighbours_A": {"Cu": [1.84, 1.85, 1.92, 1.95, 2.06]}, "next_atom_beyond_those_A": 2.51, "Voronoi_volume_A3": 8.3, "Bader_charge_e": -0.92}, "top_over_its_two_ends_eV": {"r²SCAN": [0.67, 0.43]}, "top_over_the_lowest_form_eV": {"r²SCAN": 0.67}}, {"hop": 3, "between_forms": ["D", "B"], "atoms_that_move_A": [["C", 2.3]], "C_at_the_top": {"height_A": 0.78, "neighbours_A": {"Cu": [1.88, 1.89, 1.9, 1.94, 1.94]}, "next_atom_beyond_those_A": 2.65, "Voronoi_volume_A3": 8.4, "Bader_charge_e": -0.9}, "top_over_its_two_ends_eV": {"r²SCAN": [0.04, 0.7]}, "top_over_the_lowest_form_eV": {"r²SCAN": 0.7}}, {"hop": 4, "between_forms": ["D", "A"], "atoms_that_move_A": [["C", 2.55]], "C_at_the_top": {"height_A": 0.76, "neighbours_A": {"Cu": [1.85, 1.87, 1.93, 1.94, 2.0]}, "next_atom_beyond_those_A": 2.54, "Voronoi_volume_A3": 8.2, "Bader_charge_e": -0.93}, "top_over_its_two_ends_eV": {"r²SCAN": [0.14, 0.8]}, "top_over_the_lowest_form_eV": {"r²SCAN": 0.8}}], "lowest_route_along_[-111]": {"hops_in_a_repeat": 4, "repeat_A": {"[-111]": 4.13, "[1-45]": 3.86}, "highest_hop": 4, "migration_barrier_eV": {"r²SCAN": 0.8, "PBEsol": 0.87, "RPBE": 0.63}}, "lowest_route_along_[1-45]": {"hops_in_a_repeat": 4, "repeat_A": {"[-111]": 4.13, "[1-45]": 3.86}, "highest_hop": 4, "migration_barrier_eV": {"r²SCAN": 0.8, "PBEsol": 0.87, "RPBE": 0.63}}}], "result": {"in the perfect crystal": {"carried_in_r²SCAN_by": "C as an interstitial", "activation_energy_eV": {"r²SCAN": 1.16, "PBEsol": 1.2, "RPBE": 1.06}}, "along [-111]": {"carried_in_r²SCAN_by": "C as an interstitial", "activation_energy_eV": {"r²SCAN": 0.8, "PBEsol": 0.87, "RPBE": 0.63}}, "along [1-45]": {"carried_in_r²SCAN_by": "C as an interstitial", "activation_energy_eV": {"r²SCAN": 0.8, "PBEsol": 0.87, "RPBE": 0.63}}, "segregation_energy_eV_negative_if_bound": {"r²SCAN": -0.7, "PBEsol": -0.74, "RPBE": -0.46}, "easiest_top_over_the_lowest_state_in_the_perfect_crystal_eV": {"r²SCAN": 0.09, "PBEsol": 0.12, "RPBE": 0.17}, "easiest_direction_less_the_perfect_crystal_eV": {"r²SCAN": -0.36, "PBEsol": -0.33, "RPBE": -0.43}, "agreement": "The methods agree on the sign. In r²SCAN, PBEsol and RPBE the activation energy is lower along the boundary. They span 0.10 eV, or 23% of the largest.", "with_the_segregation_energy_counted": {"about": "That difference plus the segregation energy is the change in the activation energy of the flux of C, while it's dilute and in equilibrium with the perfect crystal. A strongly bound one soon fills its sites, and then gains less.", "easiest_direction_less_the_perfect_crystal_eV": {"r²SCAN": -1.07, "PBEsol": -1.07, "RPBE": -0.89}, "agreement": "The methods agree on the sign. In r²SCAN, PBEsol and RPBE that flux has a lower activation energy along the boundary. They span 0.18 eV, or 17% of the largest."}, "log10_rates": {"about": "The common logarithm of (kT/h) exp(−E/kT), per second, with that activation energy as E. The prefactor is assumed, and entropies and correlation are left out, so it may be off by a few powers of ten.", "at_100_C": {"easiest direction": {"r²SCAN": 2.1, "PBEsol": 1.1, "RPBE": 4.4, "spread": 3.3}, "perfect crystal": {"r²SCAN": -2.8, "PBEsol": -3.3, "RPBE": -1.4, "spread": 1.9}}, "at_400_C": {"easiest direction": {"r²SCAN": 7.2, "PBEsol": 6.6, "RPBE": 8.4, "spread": 1.8}, "perfect crystal": {"r²SCAN": 4.5, "PBEsol": 4.2, "RPBE": 5.2, "spread": 1.0}}}}, "structures": {"of": "C as an interstitial, at the boundary, relaxed in r²SCAN", "cell_A": [[8.2576, -3.8621, 0.0], [8.2576, 7.7243, 0.0], [0.0, 0.0, 24.3917]], "boundary_at_z_A": 12.2, "symbols": "Cu Cu Cu Cu Cu Cu Cu Cu Cu Cu Cu Cu Cu Cu Cu Cu Cu Cu Cu Cu Cu Cu Cu Cu Cu Cu Cu Cu Cu Cu Cu Cu Cu Cu Cu Cu Cu Cu Cu Cu Cu Cu Cu Cu Cu Cu Cu Cu Cu Cu Cu Cu Cu Cu Cu Cu Cu Cu Cu Cu Cu Cu Cu Cu Cu Cu Cu Cu Cu Cu Cu Cu Cu Cu Cu Cu Cu Cu Cu Cu Cu Cu Cu Cu Cu Cu Cu Cu Cu Cu Cu Cu Cu Cu Cu Cu Cu Cu Cu Cu Cu Cu Cu Cu Cu Cu Cu Cu Cu Cu Cu Cu Cu Cu Cu Cu Cu Cu Cu Cu Cu Cu Cu Cu Cu Cu Cu Cu Cu Cu Cu Cu Cu Cu Cu Cu Cu Cu Cu Cu Cu Cu Cu Cu Cu Cu Cu Cu Cu Cu Cu Cu Cu Cu Cu Cu Cu Cu Cu Cu Cu Cu Cu Cu Cu Cu Cu Cu Cu Cu Cu Cu Cu Cu Cu Cu Cu Cu Cu Cu Cu Cu Cu Cu Cu Cu Cu Cu Cu Cu Cu Cu Cu Cu Cu Cu Cu Cu Cu Cu C", "lowest_form_A": [[3.16, 2.96, 0.66], [1.23, 4.42, 1.05], [1.23, 1.7, 1.67], [-0.83, 3.09, 1.84], [2.9, 2.94, 22.71], [2.79, 5.34, 23.58], [-1.18, 4.05, 23.87], [0.8, 2.63, 23.99], [9.36, 2.96, 0.66], [7.43, 4.42, 1.05], [7.43, 1.7, 1.67], [5.36, 3.09, 1.84], [9.1, 2.94, 22.71], [8.98, 5.34, 23.58], [5.01, 4.05, 23.87], [6.99, 2.63, 23.99], [7.29, 6.82, 0.66], [5.36, 8.28, 1.05], [5.36, 5.57, 1.67], [3.3, 6.95, 1.84], [7.03, 6.8, 22.71], [6.92, 9.2, 23.58], [2.94, 7.92, 23.87], [4.93, 6.49, 23.99], [13.49, 6.82, 0.66], [11.56, 8.28, 1.05], [11.56, 5.57, 1.67], [9.49, 6.95, 1.84], [13.23, 6.8, 22.71], [13.11, 9.2, 23.58], [9.14, 7.92, 23.87], [11.12, 6.49, 23.99], [3.3, 4.54, 2.5], [1.26, 5.94, 3.0], [1.23, 3.45, 3.41], [-0.82, 4.78, 3.94], [-0.81, 2.33, 4.37], [3.3, 3.72, 4.88], [1.25, 5.09, 5.36], [1.25, 2.6, 5.8], [-0.81, 3.97, 6.31], [3.31, 5.36, 6.79], [1.25, 6.75, 7.25], [1.26, 4.25, 7.74], [1.25, 1.77, 8.17], [-0.8, 3.14, 8.7], [3.3, 4.56, 9.24], [1.26, 5.94, 9.6], [1.25, 3.38, 10.12], [-0.82, 4.78, 10.52], [-0.72, 2.38, 11.34], [3.25, 3.65, 11.66], [1.28, 5.08, 11.81], [-1.1, 4.76, 12.86], [0.81, 3.26, 13.22], [0.81, 6.07, 13.85], [2.86, 4.64, 14.02], [-1.25, 3.19, 14.7], [0.8, 1.8, 15.22], [0.83, 4.29, 15.59], [2.88, 2.96, 16.14], [2.86, 5.4, 16.58], [-1.24, 4.01, 17.08], [0.82, 2.65, 17.57], [0.82, 5.12, 18.01], [2.88, 3.76, 18.52], [-1.24, 2.36, 19.0], [0.82, 0.97, 19.47], [0.82, 3.48, 19.95], [0.83, 5.96, 20.39], [2.88, 4.59, 20.92], [-1.21, 3.16, 21.44], [0.82, 1.77, 21.8], [0.83, 4.36, 22.33], [9.5, 4.54, 2.5], [7.45, 5.94, 3.0], [7.42, 3.45, 3.41], [5.37, 4.78, 3.94], [5.38, 2.33, 4.38], [9.5, 3.72, 4.88], [7.44, 5.09, 5.36], [7.44, 2.6, 5.81], [5.38, 3.97, 6.31], [9.5, 5.36, 6.79], [7.44, 6.76, 7.25], [7.45, 4.24, 7.74], [7.44, 1.76, 8.18], [5.39, 3.13, 8.71], [9.49, 4.55, 9.22], [7.45, 5.93, 9.57], [7.44, 3.37, 10.14], [5.39, 4.78, 10.52], [5.48, 2.38, 11.36], [9.48, 3.63, 11.63], [7.5, 5.11, 11.81], [5.06, 4.76, 12.86], [6.98, 3.29, 13.23], [6.94, 6.03, 13.92], [9.08, 4.7, 13.96], [4.93, 3.18, 14.7], [6.98, 1.79, 15.2], [7.02, 4.27, 15.62], [9.07, 2.96, 16.14], [9.06, 5.39, 16.6], [4.95, 4.01, 17.1], [7.01, 2.64, 17.57], [7.01, 5.11, 18.03], [9.08, 3.75, 18.52], [4.96, 2.36, 19.0], [7.02, 0.97, 19.46], [7.02, 3.47, 19.96], [7.02, 5.96, 20.39], [9.08, 4.59, 20.92], [4.98, 3.16, 21.45], [7.01, 1.77, 21.8], [7.02, 4.36, 22.33], [7.43, 8.4, 2.5], [5.39, 9.8, 3.0], [5.36, 7.31, 3.41], [3.31, 8.64, 3.94], [3.32, 6.19, 4.37], [7.43, 7.58, 4.88], [5.38, 8.95, 5.36], [5.37, 6.46, 5.81], [3.31, 7.83, 6.31], [7.44, 9.22, 6.79], [5.38, 10.62, 7.26], [5.38, 8.11, 7.74], [5.37, 5.62, 8.18], [3.32, 6.99, 8.7], [7.43, 8.42, 9.22], [5.41, 9.81, 9.59], [5.37, 7.23, 10.11], [3.32, 8.64, 10.49], [3.42, 6.22, 11.35], [7.36, 7.55, 11.61], [5.39, 8.95, 11.79], [3.05, 8.6, 12.84], [4.92, 7.16, 13.25], [4.95, 9.89, 13.87], [6.98, 8.54, 14.04], [2.86, 7.05, 14.7], [4.9, 5.64, 15.22], [4.97, 8.13, 15.61], [6.99, 6.8, 16.2], [7.0, 9.26, 16.58], [2.89, 7.86, 17.1], [4.94, 6.49, 17.58], [4.95, 8.98, 18.01], [7.01, 7.62, 18.53], [2.89, 6.22, 19.01], [4.95, 4.83, 19.47], [4.95, 7.34, 19.96], [4.96, 9.82, 20.38], [7.01, 8.46, 20.92], [2.91, 7.03, 21.45], [4.94, 5.63, 21.8], [4.96, 8.23, 22.33], [13.63, 8.4, 2.5], [11.58, 9.8, 3.0], [11.55, 7.31, 3.41], [9.5, 8.64, 3.94], [9.51, 6.19, 4.37], [13.63, 7.58, 4.89], [11.57, 8.95, 5.36], [11.57, 6.46, 5.81], [9.51, 7.83, 6.31], [13.64, 9.22, 6.8], [11.58, 10.62, 7.26], [11.58, 8.12, 7.74], [11.57, 5.62, 8.17], [9.52, 7.0, 8.7], [13.63, 8.42, 9.24], [11.6, 9.82, 9.6], [11.59, 7.23, 10.1], [9.52, 8.68, 10.5], [9.66, 6.23, 11.29], [13.59, 7.53, 11.66], [11.61, 8.94, 11.8], [9.22, 8.58, 12.86], [11.16, 7.14, 13.26], [11.13, 9.88, 13.86], [13.2, 8.5, 14.02], [9.06, 7.06, 14.78], [11.14, 5.63, 15.22], [11.16, 8.14, 15.62], [13.21, 6.81, 16.15], [13.2, 9.26, 16.58], [9.08, 7.88, 17.11], [11.14, 6.5, 17.57], [11.15, 8.99, 18.02], [13.2, 7.62, 18.51], [9.08, 6.22, 19.01], [11.14, 4.83, 19.46], [11.14, 7.34, 19.95], [11.15, 9.83, 20.39], [13.21, 8.45, 20.91], [9.11, 7.03, 21.45], [11.14, 5.63, 21.8], [11.16, 8.22, 22.33], [8.57, 6.55, 12.91]], "top_of_the_easiest_route_A": [[3.16, 2.96, 0.66], [1.23, 4.42, 1.05], [1.23, 1.7, 1.67], [-0.83, 3.09, 1.84], [2.9, 2.94, 22.71], [2.79, 5.34, 23.58], [-1.18, 4.05, 23.87], [0.8, 2.63, 23.99], [9.36, 2.96, 0.66], [7.43, 4.42, 1.05], [7.43, 1.7, 1.67], [5.36, 3.09, 1.84], [9.1, 2.94, 22.71], [8.98, 5.34, 23.58], [5.01, 4.05, 23.87], [6.99, 2.63, 23.99], [7.29, 6.82, 0.66], [5.36, 8.28, 1.05], [5.36, 5.57, 1.67], [3.3, 6.95, 1.84], [7.03, 6.8, 22.71], [6.92, 9.2, 23.58], [2.94, 7.92, 23.87], [4.93, 6.49, 23.99], [13.49, 6.82, 0.66], [11.56, 8.28, 1.05], [11.56, 5.57, 1.67], [9.49, 6.95, 1.84], [13.23, 6.8, 22.71], [13.11, 9.2, 23.58], [9.14, 7.92, 23.87], [11.12, 6.49, 23.99], [3.3, 4.55, 2.49], [1.25, 5.94, 3.0], [1.21, 3.45, 3.41], [-0.85, 4.78, 3.94], [-0.84, 2.33, 4.37], [3.27, 3.72, 4.88], [1.2, 5.09, 5.35], [1.19, 2.6, 5.8], [-0.88, 3.97, 6.29], [3.25, 5.37, 6.79], [1.19, 6.77, 7.22], [1.18, 4.26, 7.71], [1.17, 1.77, 8.17], [-0.9, 3.13, 8.66], [3.22, 4.57, 9.22], [1.18, 5.98, 9.51], [1.13, 3.39, 10.07], [-1.07, 4.74, 10.45], [-0.86, 2.36, 11.24], [3.21, 3.72, 11.63], [0.9, 5.19, 11.65], [-1.23, 4.73, 12.86], [0.65, 3.13, 13.09], [1.05, 5.96, 13.87], [3.2, 4.65, 14.38], [-1.2, 3.18, 14.75], [0.86, 1.76, 15.2], [0.94, 4.23, 15.65], [2.99, 2.9, 16.21], [2.99, 5.4, 16.69], [-1.15, 4.0, 17.11], [0.9, 2.62, 17.59], [0.9, 5.11, 18.04], [2.95, 3.74, 18.55], [-1.17, 2.36, 19.02], [0.88, 0.96, 19.48], [0.87, 3.47, 19.97], [0.87, 5.96, 20.4], [2.92, 4.59, 20.93], [-1.19, 3.16, 21.46], [0.84, 1.77, 21.8], [0.85, 4.37, 22.34], [9.49, 4.55, 2.49], [7.44, 5.94, 3.0], [7.4, 3.45, 3.41], [5.34, 4.78, 3.95], [5.35, 2.33, 4.37], [9.46, 3.72, 4.87], [7.4, 5.09, 5.37], [7.39, 2.61, 5.8], [5.32, 3.97, 6.32], [9.44, 5.37, 6.8], [7.38, 6.76, 7.26], [7.38, 4.24, 7.76], [7.36, 1.76, 8.16], [5.32, 3.13, 8.73], [9.41, 4.58, 9.24], [7.37, 5.95, 9.58], [7.38, 3.33, 10.17], [5.28, 4.78, 10.52], [5.4, 2.4, 11.45], [9.41, 3.75, 11.66], [7.39, 5.11, 11.77], [5.19, 4.69, 12.89], [7.21, 3.26, 13.22], [7.15, 6.03, 13.87], [9.18, 4.6, 14.09], [5.11, 3.12, 14.73], [7.12, 1.76, 15.2], [7.16, 4.25, 15.61], [9.18, 2.92, 16.16], [9.17, 5.38, 16.61], [5.04, 4.0, 17.1], [7.09, 2.62, 17.57], [7.09, 5.11, 18.01], [9.14, 3.74, 18.53], [5.02, 2.36, 19.01], [7.07, 0.96, 19.48], [7.06, 3.47, 19.96], [7.07, 5.96, 20.39], [9.11, 4.59, 20.92], [5.0, 3.16, 21.46], [7.03, 1.77, 21.8], [7.04, 4.36, 22.33], [7.42, 8.41, 2.49], [5.37, 9.81, 3.0], [5.33, 7.31, 3.41], [3.28, 8.64, 3.94], [3.29, 6.19, 4.37], [7.39, 7.58, 4.88], [5.33, 8.95, 5.36], [5.33, 6.47, 5.81], [3.26, 7.84, 6.3], [7.38, 9.22, 6.78], [5.3, 10.62, 7.24], [5.31, 8.12, 7.75], [5.3, 5.63, 8.18], [3.25, 7.01, 8.7], [7.34, 8.41, 9.23], [5.3, 9.82, 9.59], [5.28, 7.21, 10.14], [3.22, 8.65, 10.52], [3.29, 6.25, 11.39], [7.32, 7.55, 11.66], [5.31, 8.94, 11.79], [3.07, 8.55, 12.88], [5.05, 7.11, 13.24], [5.02, 9.87, 13.88], [7.09, 8.51, 14.04], [3.04, 7.06, 14.8], [5.15, 5.67, 15.28], [5.08, 8.15, 15.64], [7.14, 6.82, 16.17], [7.09, 9.26, 16.61], [2.98, 7.88, 17.14], [5.04, 6.51, 17.61], [5.03, 8.99, 18.04], [7.09, 7.62, 18.54], [2.95, 6.23, 19.05], [5.01, 4.82, 19.47], [5.0, 7.34, 19.98], [5.01, 9.82, 20.4], [7.05, 8.45, 20.93], [2.94, 7.02, 21.47], [4.97, 5.63, 21.8], [4.98, 8.23, 22.34], [13.62, 8.41, 2.49], [11.57, 9.81, 3.0], [11.53, 7.31, 3.41], [9.47, 8.64, 3.94], [9.48, 6.19, 4.37], [13.58, 7.58, 4.88], [11.52, 8.96, 5.36], [11.51, 6.47, 5.8], [9.44, 7.83, 6.3], [13.56, 9.23, 6.79], [11.51, 10.62, 7.26], [11.48, 8.12, 7.73], [11.49, 5.64, 8.18], [9.43, 7.01, 8.71], [13.47, 8.41, 9.18], [11.5, 9.83, 9.6], [11.47, 7.23, 10.13], [9.41, 8.68, 10.51], [9.54, 6.27, 11.4], [13.46, 7.52, 11.67], [11.51, 8.97, 11.8], [9.25, 8.49, 12.86], [11.21, 7.1, 13.2], [11.14, 9.99, 13.86], [13.18, 8.49, 14.06], [9.18, 7.01, 14.74], [11.22, 5.64, 15.23], [11.22, 8.15, 15.6], [13.27, 6.8, 16.17], [13.3, 9.23, 16.6], [9.18, 7.87, 17.11], [11.22, 6.5, 17.58], [11.23, 8.96, 18.04], [13.28, 7.61, 18.54], [9.15, 6.22, 19.01], [11.2, 4.83, 19.48], [11.2, 7.33, 19.97], [11.2, 9.82, 20.4], [13.24, 8.45, 20.92], [9.13, 7.02, 21.46], [11.16, 5.63, 21.8], [11.17, 8.22, 22.34], [2.04, 4.48, 12.96]]}, "run_times": ["search for forms and paths on the learned potential PET-MAD, 12 runs (108 to 201 atoms): 2 to 505 s each on 8 vCPUs (AMD EPYC, Intel Xeon).", "search for forms and paths on the learned potential PET-MAD (201 atoms): 4,737 s on 16 vCPUs (AMD EPYC).", "force constants on the learned potential PET-MAD, from which DFT's optimiser starts, 6 runs (200 to 201 atoms): 69 to 242 s each on 8 vCPUs (AMD EPYC, Intel Xeon).", "r²SCAN relaxations of forms, paths and saddles in the DFT code, 9 runs (200 to 201 atoms): 13 to 85 s each on one H100.", "r²SCAN single point, with a search for lower electronic states, in the DFT code, 14 runs (108 to 201 atoms): 36 to 101 s each on one H100.", "PBEsol stresses of the perfect crystal, for its lattice, in the DFT code (1 atoms): 4 s on 16 vCPUs (AMD EPYC).", "PBEsol single point, with a search for lower electronic states, in the DFT code, 4 runs (200 to 201 atoms): 34 to 35 s each on one H100.", "RPBE stresses of the perfect crystal, for its lattice, in the DFT code (1 atoms): 5 s on 16 vCPUs (AMD EPYC).", "RPBE single point, with a search for lower electronic states, in the DFT code, 4 runs (200 to 201 atoms): 35 to 37 s each on one H100.", "PBEsol single point, with a search for lower electronic states, in the DFT code (200 atoms): 1,015 s on 16 vCPUs (AMD EPYC 9755).", "RPBE single point, with a search for lower electronic states, in the DFT code (200 atoms): 672 s on 16 vCPUs (AMD EPYC).", "r²SCAN relaxations of forms, paths and saddles in the DFT code, 3 runs (108 to 109 atoms): 204 to 756 s each on 8 vCPUs (AMD EPYC, Intel Xeon).", "PBEsol single point, with a search for lower electronic states, in the DFT code, 4 runs (108 to 109 atoms): 364 to 705 s each on 8 vCPUs (AMD EPYC, AMD EPYC 9755, Intel Xeon).", "RPBE single point, with a search for lower electronic states, in the DFT code, 4 runs (108 to 109 atoms): 389 to 786 s each on 8 vCPUs (AMD EPYC, AMD EPYC 9755).", "r²SCAN single point, with a search for lower electronic states, in the DFT code (108 atoms): 371 s on 16 vCPUs (AMD EPYC)."]}